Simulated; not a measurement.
{"formula": "HfNb2Ru5B2", "space_group": "Cmmm", "property": "plasma frequency and Fermi velocity", "method": {"name": "r²SCAN", "program": "The DFT code and BoltzTraP2 26.3.1", "known_error": "In our tests on 28 metals, its plasma frequencies missed the measured ones by 13% in the median and were mostly too high, most of all in the magnets Fe and FeSn, at 1.7 and 2.6 times the measured."}, "notes": ["BoltzTraP2 interpolated the bands from 855 irreducible k-points. The sums over the Fermi surface are at 300 K, without spin–orbit coupling. The plasma frequency is Drude's, unscreened. All electrons are taken to have one mean free path λ, which isn't calculated. Correlations that make electrons heavier are left out."], "structure": {"cell": {"a": 13.291, "b": 13.288, "c": 3.051}, "sites": [["Hf", "4g", 0.1757, 0, 0], ["Nb", "4e", 0.25, 0.25, 0], ["Nb", "4i", 0, 0.3241, 0], ["Ru", "2c", 0.5, 0, 0.5], ["Ru", "2d", 0, 0, 0.5], ["Ru", "8q", 0.1046, 0.1785, 0.5], ["Ru", "8q", 0.1745, 0.3938, 0.5], ["B", "4g", 0.3785, 0, 0], ["B", "4i", 0, 0.1215, 0]], "relaxed_in": "r²SCAN", "starting_structure": "a guess, made by putting other elements into another crystal's structure, and relaxing or resizing it with learned potentials"}, "values": {"plasma_frequency_eV": 2.42, "rms_fermi_velocity_1e5_m_per_s": 3.57, "resistivity_times_mean_free_path_1e-16_ohm_m2": 32.8, "lowest_plasma_frequency_eV": 1.68, "highest_plasma_frequency_eV": 3.34, "resistivity_times_mean_free_path_along_best_axis_1e-16_ohm_m2": 19.1, "resistivity_times_mean_free_path_along_worst_axis_1e-16_ohm_m2": 55.0}, "ground_state": {"method": "r²SCAN", "program": "dft", "energy_above_hull_meV_per_atom": 0, "magnetic_order": "none"}, "notes_on_the_results": {"notes": ["The plasma frequency is 3.34 eV along c, 1.90 along a and 1.68 along b, with a root mean square of 2.42. On their own k-mesh, these sums have 0.24 states per eV and atom at the Fermi level.", "The resistivity times λ is 19.1 × 10⁻¹⁶ Ω m² along c, 47.4 along a and 55.0 along b, with a harmonic mean of 32.8."]}, "run_times": {"this_property": ["r²SCAN single point with band energies, 8 runs (20 atoms, 162 k-points): from 19 s (bands at 60 k-points) to 78 s (bands at 320 k-points) on 16 vCPUs, summing to 6.2 min.", "BoltzTraP2, band interpolation and Boltzmann transport, 4 runs (20 atoms, 10 bands): from 2 s (60 irreducible k-points) to 6 s (855 irreducible k-points) on 4 vCPUs (Intel Xeon), summing to 14 s.", "Together these used 99 vCPU-minutes."]}}